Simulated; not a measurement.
{"material": "amorphous As₃₉Ga₉Se₃₀.₂Te₂₁.₈", "family": "chalcogenide glasses", "design": {"Ge": 0, "As": 39, "Sb": 0, "Si": 0, "Ga": 9, "chalcogens": {"Se": 58, "Te": 42}}, "nominal_atomic_percent": {"As": 39, "Ga": 9, "Se": 30.16, "Te": 21.84}, "method": "One small cell of this glass, which a learned potential quenched from the melt. r²SCAN-D3 in the DFT code relaxed the atoms without spin, in a cell whose volume the potential had set, and HSE06 was run on the result. A gap lies between a cell's highest filled and lowest empty levels at Γ. The gap without tail states leaves about four orbitals per hundred atoms out of each band. The formation energy is from the elements' crystals, with no correction. The quench is many orders of magnitude faster than any real melt's, and the glass has no hydrogen or pores, so a deposited film may be denser or lighter. This composition may crystallise or unmix when it is really melted. In tests r²SCAN-D3 lowered the potential's resting cells by 20 to 75 meV/atom, so the potential's structures are approximate.", "check_against_measurements": "None of these values has been checked against measurements.", "atoms_in_the_cell": {"As": 31, "Ga": 7, "Se": 24, "Te": 17}, "shows_crystalline_order": false, "formation_energy_ev_per_atom": -0.063, "r2scan_gap_ev": 0.233, "r2scan_gap_without_tail_states_ev": 1.308, "hse06_gap_ev": 0.505, "hse06_gap_without_tail_states_ev": 1.704, "relaxation": {"converged": true, "steps": 27, "energy_change_ev": -1.855, "largest_force_left_ev_per_angstrom": 0.035}, "structure_from_the_learned_potential": {"cubic_cell_side_angstrom": 13.36, "positions_angstrom": {"As": [[11.116, 4.079, 9.364], [1.722, 2.135, 8.815], [6.362, 2.558, 12.683], [6.582, 0.315, 11.602], [4.775, 9.092, 10.766], [10.754, 7.283, 0.177], [10.679, 4.47, 3.84], [11.94, 1.751, 2.301], [11.412, 12.709, 2.05], [4.326, 7.042, 9.499], [10.166, 3.214, 7.183], [8.241, 8.443, 10.298], [12.829, 4.268, 5.113], [13.205, 7.225, 0.792], [11.75, 1.687, 9.956], [6.689, 12.491, 4.168], [2.752, 0.8, 12.598], [9.93, 11.834, 5.366], [9.6, 5.318, 5.948], [11.172, 9.523, 3.069], [5.989, 6.084, 0.151], [1.168, 5.344, 3.644], [3.997, 2.685, 0.274], [10.324, 13.246, 13.193], [11.674, 10.086, 10.599], [10.521, 2.327, 0.319], [0.933, 8.811, 6.251], [5.344, 9.207, 5.908], [4.515, 11.191, 4.532], [5.334, 4.367, 2.916], [7.899, 12.75, 0.195]], "Ga": [[13.331, 12.623, 7.704], [10.017, 11.698, 9.655], [4.697, 5.398, 11.359], [7.543, 4.472, 9.298], [3.602, 3.499, 5.814], [6.418, 9.363, 2.448], [2.034, 10.582, 8.679]], "Se": [[10.893, 12.595, 7.495], [10.024, 7.473, 2.466], [4.197, 10.228, 2.415], [1.063, 8.418, 8.643], [0.795, 12.201, 9.908], [2.398, 3.279, 3.693], [7.911, 2.759, 7.621], [0.493, 1.458, 6.915], [9.332, 4.507, 10.878], [10.227, 2.101, 3.967], [1.542, 11.226, 6.304], [1.8, 0.234, 1.403], [4.497, 1.247, 6.038], [8.086, 11.127, 2.743], [5.529, 3.484, 10.103], [4.404, 10.629, 8.943], [7.84, 10.644, 9.453], [4.275, 6.281, 1.862], [2.787, 4.226, 12.274], [10.636, 9.525, 5.43], [0.036, 4.938, 1.517], [9.616, 0.656, 10.475], [7.684, 11.825, 6.266], [6.858, 8.086, 4.436]], "Te": [[3.972, 0.693, 8.406], [0.124, 11.853, 0.651], [10.663, 8.022, 9.332], [2.62, 9.427, 12.334], [3.237, 7.609, 5.551], [1.004, 7.313, 11.684], [10.481, 9.865, 12.914], [5.688, 5.048, 5.432], [4.604, 12.321, 12.674], [6.916, 8.498, 0.041], [2.3, 4.503, 7.844], [12.714, 2.503, 12.253], [6.83, 6.948, 8.457], [11.963, 6.387, 6.359], [7.383, 1.521, 1.603], [0.33, 8.766, 3.057], [7.735, 5.009, 1.944]]}}, "structure_relaxed_by_dft": {"cubic_cell_side_angstrom": 13.36, "positions_angstrom": {"As": [[11.159, 4.016, 9.595], [1.194, 2.236, 8.256], [6.284, 2.42, 12.456], [6.188, 0.137, 11.39], [4.976, 9.34, 10.581], [11.211, 7.368, 0.351], [10.623, 4.407, 4.047], [11.497, 1.736, 2.364], [11.176, 12.711, 2.063], [4.534, 7.156, 9.453], [10.387, 3.136, 7.398], [8.344, 8.266, 10.39], [12.804, 4.161, 5.308], [0.302, 7.337, 0.949], [11.643, 1.575, 9.988], [6.666, 12.671, 4.46], [2.621, 0.942, 12.717], [9.813, 11.711, 5.388], [9.709, 5.191, 6.216], [11.172, 9.558, 3.194], [5.932, 6.388, 0.12], [1.194, 5.23, 3.877], [4.054, 2.809, 0.204], [9.9, 13.03, 12.779], [11.837, 10.083, 10.705], [10.096, 2.021, 0.261], [1.253, 8.555, 6.053], [5.701, 9.317, 6.03], [4.629, 11.262, 4.827], [5.171, 4.37, 2.731], [7.49, 12.562, 13.331]], "Ga": [[13.254, 12.538, 7.463], [10.093, 11.514, 9.667], [4.701, 5.462, 11.217], [7.538, 4.274, 9.268], [3.888, 3.453, 5.835], [6.523, 9.518, 2.575], [2.04, 10.659, 8.799]], "Se": [[10.84, 12.521, 7.531], [10.178, 7.503, 2.479], [4.319, 10.411, 2.67], [0.788, 8.53, 8.673], [0.631, 12.348, 9.748], [2.664, 3.323, 3.634], [8.119, 2.567, 7.7], [0.46, 1.13, 6.22], [9.261, 4.467, 10.931], [9.866, 2.075, 4.058], [1.511, 10.995, 6.3], [1.687, 0.593, 1.575], [4.844, 1.452, 6.724], [8.069, 11.42, 2.947], [5.422, 3.548, 9.989], [4.39, 10.812, 8.743], [7.903, 10.526, 9.702], [4.3, 6.503, 1.869], [2.815, 4.437, 12.253], [10.662, 9.425, 5.542], [0.047, 5.075, 1.766], [9.455, 0.54, 10.453], [7.704, 11.822, 6.514], [7.046, 8.157, 4.456]], "Te": [[3.299, 0.719, 8.622], [13.244, 12.337, 0.642], [10.794, 7.973, 9.511], [2.718, 9.453, 11.944], [3.616, 7.672, 5.531], [1.484, 7.212, 10.813], [10.748, 9.911, 13.13], [6.078, 4.675, 5.146], [4.342, 12.334, 12.863], [6.988, 8.794, 0.11], [2.184, 4.527, 7.489], [12.469, 2.062, 12.406], [7.028, 6.894, 8.428], [12.018, 6.416, 6.358], [7.206, 1.394, 1.46], [0.438, 8.926, 3.04], [7.594, 4.808, 1.393]]}}, "run_times": ["a learned potential's quench at 0.5 K/ps in LAMMPS, 4 melts to a run, 4 runs (399 to 401 atoms): 5,519 to 5,617 s each on 4 vCPUs (Intel Xeon).", "a learned potential's quench of 6 small cells in LAMMPS (79 atoms): 195 s on 4 vCPUs (AMD EPYC).", "r²SCAN-D3 relaxation, 6 runs (79 to 80 atoms): 218 to 857 s each on 16 vCPUs (Intel Xeon).", "r²SCAN-D3 single point, 6 runs (79 to 80 atoms): 14 to 30 s each on 16 vCPUs (Intel Xeon).", "HSE06 single point, 6 runs (79 to 80 atoms): 36 to 99 s each on 16 vCPUs (AMD EPYC, Intel Xeon)."]}